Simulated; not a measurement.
{"film": "amorphous In–Ga–Zn oxide (In:Ga:Zn = 1:4:1)", "defect": "an added N₂ molecule", "series": "N₂ molecules in amorphous In–Ga–Zn oxide (In:Ga:Zn = 1:4:1), from site to site", "method": "Plane-wave PAW DFT in our DFT code, at the one k-point (¼, ¼, ¼) and at the film's own fixed lattice. r²SCAN found the structures, with the middle of a smooth cutoff at 330 eV in the searches and then at 540 eV. HSE06, DD-PBE0 and HISS are single points at those structures, at 510 eV. DD-PBE0 has 1/ε∞ = 0.294 of exact exchange, by the film's calculated ε∞, and HISS is a double range-separated hybrid. An even number of electrons was relaxed without spin, and then tested for a lower magnetic state in r²SCAN, but not in the hybrids. \"HSE06, relaxed\" is no single point, but has each structure converged again in HSE06. At each charge DFT relaxed starting structures about the site. Where a first round of those gave a form of the wanted sort, with an even number of electrons, a learned potential proposed more. The lowest form of that sort was taken, which needn't be the lowest in the cell. Where hops were searched, it then settled, step by step, into any lower minimum that it reaches with its charge kept, either over less than 0.2 eV or, if that minimum is no hop away, by a way no higher than its lowest hop. The film wasn't annealed about it. Only whole, neutral N₂ was searched. The first starts lay within about 3.5 Å of the chosen O, and were followed wherever they relaxed to. No dispersion correction was added, which would lower a molecule's energy in the film. Its turning and rattling are treated as harmonic vibrations, which is crude in a wide void. A formation energy counts from the free molecule at rest. The edges are from a 2×2×2 mesh through Γ. Electrons that spread over more than a quarter of the atoms are the band's, and give no value. Atoms' charges and spins, lengths and harmonic wavenumbers are r²SCAN's, the last with all but the defect's own atoms held. A free energy adds the ideal gases, those atoms' modes and an O₂'s spin states, less the chosen O's three modes for each O of the film that those atoms include or replace, and no other change in the film's vibrations or edges. To see whether the glass itself had relaxed, each of r²SCAN's forms was undone and relaxed, which can miss a gain. A form one hop away wasn't, and may include one. It's the end of a hop that was recorded, and others may end lower. In, Ga and Zn count as bonded to O, F or N within 2.65, 2.35 and 2.5 Å, and to Cl within 0.35 more. Two anions are bonded within 2.1 Å, or 2.3 with Cl. A metal's count of O leaves out an added O₂. Its bond to O is broken or made if it passes that length by 0.15 Å on both sides. Coordinates are in Å from the middle of the defect's anions, or from the O that has most of a lone hole, as are a form's distances to the chosen site and to other forms. The film's change leaves out any atom that is added or taken out, with its bonds.", "film's_making": "The film is modelled by 8 cubic, periodic and stoichiometric cells of 174 atoms, with no surface and no hydrogen of their own. A learned potential cooled each from a melt, at 10 K/ps from 1,900 to 700 K, at no pressure. r²SCAN relaxed the cells to zero pressure, though a cube keeps a shear stress of about 1 GPa, and aged them: it put a vacancy (neutral, and +2) or a proton at each O, or a hydride beside each metal atom, relaxed, undid that and relaxed again, and kept any form that was over 0.04 eV lower with no O–O or metal–metal bond. A wider search can still find lower ones. A sputtered or ALD film isn't made so, and its structure may differ.", "known_errors": "At 30 sites of ten such defects in three compositions, r²SCAN's search was repeated with up to twice the starts and other random shakes. Of their 55 forms, 51 kept their energy within 0.05 eV. The other four differed by 0.3 to 0.5 eV (20 to 35% of r²SCAN's mean gap), two each way, so a search can miss a lower form. In cells four times as large, relaxed again in r²SCAN at the lower cutoff and with no new search, 55 formation energies moved by 0.13 eV, and 39 levels by 0.12 (root mean squares; both about 9% of that gap). Those of charged added O, of two holes and of two trapped electrons moved by up to 0.5. At the same structures, 16 r²SCAN levels differed in VASP by 0.04 eV, and 47 formation energies by 0.08 (root mean squares; 3 and 6% of that gap).", "lab_check": "No energy or level of this defect in an amorphous film was compared with a measurement, so those and their trends with composition are unchecked.", "cell": {"atoms": "In12 Ga48 Zn12 O102", "side_Å": 12.89, "film's_density_g/cm³": 5.53}, "site": "cell 7, site 104, an O that was chosen beside its cell's widest void", "cell's_gap_eV": {"r²SCAN": 1.79, "HSE06": 2.99, "DD-PBE0": 4.14, "HISS": 3.94, "HSE06, relaxed": 3.04}, "charges": [{"charge": "0", "starting_structures": "36", "it_is": "an N₂ molecule", "bonds": ["N–N at 1.096 Å"], "its_anions": [{"atom": "N", "its_metals_(and_how_many_O_each_has)": "none", "Bader_charge_e": -0.08}, {"atom": "N", "its_metals_(and_how_many_O_each_has)": "none", "Bader_charge_e": -0.02}], "from_the_chosen_site_Å": 9.15, "film's_change": {"furthest_move": "Zn by 0.66 Å", "move_over_0.5_Å": "1 Zn and 1 O", "bonds_made": "1 Zn–O"}, "atoms_within_3.5_Å_xyz": "N 0.28 0.47 -0.03; N -0.28 -0.47 0.03; O -1.11 2.09 1.32; O -1.82 -0.56 -1.95; O 1.47 -2.10 1.05; O 0.24 1.11 -2.62; Ga 0.43 1.81 2.22; Zn 2.65 -0.47 1.09; O 1.37 -1.46 -2.10; Ga -2.29 0.71 1.75; O -1.06 -0.59 2.73; Ga 1.96 0.36 -2.29; O 2.95 0.22 -0.69; Ga 1.46 -2.66 -0.70; O 2.09 1.18 2.07; O -2.93 -0.88 1.03; Ga -0.87 -2.09 -2.45; O -0.25 -3.24 -1.12", "its_own_atoms'_wavenumbers_cm⁻¹": [2362, 285, 277, 237, 218, 118], "formation_energy_eV": {"r²SCAN": 1.25, "HSE06": 1.67, "DD-PBE0": 1.64, "HISS": 1.6}, "to_add_for_a_free_energy_eV": {"against": "1 bar of N₂"}}], "notes": ["At charge 0, relaxing in HSE06 led to another structure, with a move of 0.6 Å, so that has no value."], "note_on_the_runs": "A run of rough relaxations has up to four, with the time of all and the steps of the longest.", "run_times": ["rough r²SCAN relaxations of a search, in our DFT code, 11 runs (174 to 176 atoms): 122 to 2,131 s each on 4 vCPUs (AMD EPYC, Intel Xeon).", "relaxations with a learned potential, and not DFT (176 atoms): 8 s on one shared H100.", "r²SCAN relaxation and single point, in our DFT code (176 atoms): 274 s on 8 vCPUs (AMD EPYC).", "single points in HSE06, DD-PBE0, HISS, with the search for lower states, in our DFT code (176 atoms): 40 s on one H100.", "HSE06 relaxation and single point, in our DFT code (176 atoms): 28 s on one H100.", "r²SCAN force constants by finite differences, in our DFT code, 2 runs (174 to 176 atoms): 360 to 948 s each on 8 vCPUs (Intel Xeon).", "the molecule N₂ in each method, with its modes, in our DFT code (2 atoms): 301 s on 8 vCPUs (Intel Xeon).", "rough r²SCAN relaxations of a search, in our DFT code (174 atoms): 8 s on one H200.", "r²SCAN relaxation and single point, in our DFT code (174 atoms): 13 s on one H200.", "single points in HSE06, DD-PBE0, HISS, with the search for lower states, in our DFT code (174 atoms): 37 s on one H200.", "HSE06 relaxation and single point, in our DFT code (174 atoms): 23 s on one H200.", "single points in r²SCAN, HSE06, DD-PBE0, HISS, with the search for lower states, in our DFT code (174 atoms): 114 s on one H200.", "single points in HSE06, with the search for lower states, in our DFT code (174 atoms): 35 s on one H200."]}